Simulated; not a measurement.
{"formula": "FrVS3", "space_group": "P-1", "property": "Bader charges", "method": {"name": "r²SCAN+rVV10, with Bader's analysis of the density", "program": "our DFT code", "known_error": "In our tests on over 100 crystals, our DFT code's and VASP's mean charges of an element differed by 0.01 e in the median, and by about 0.3 e at most, in perchlorates, where our DFT code's match a calculation with all the electrons."}, "notes": ["Sites are numbered by element in the order of the structure's list, and are given only where an element's atoms differ by 0.05 e or more.", "A Bader charge is not an oxidation state: in a salt it's usually smaller, and in an alloy it also counts how the atoms share the space.", "Our own script averages the atoms' charges, and gives any maximum of the density on a bond between two like atoms of a non-metal or metalloid to those atoms.", "The values leave out spin–orbit coupling.", "The remaining notes are on the crystal's structure and ground state.", "Nearly all the compounds of Fr from which the hull is built are copies of like elements' compounds, so a missing competing phase is likelier than usual.", "Without a U, the gap in r²SCAN+rVV10 of a compound with moments on an open d shell can be several times too narrow.", "r²SCAN+rVV10 can choose the wrong magnetic order, or give one to a crystal that really has none."], "caution": "The crystal's structure or ground state is in some doubt; see the notes after the results.", "structure": {"cell": {"a": 5.961, "b": 7.119, "c": 8.059, "alpha": 118.53, "beta": 91.78, "gamma": 107.98}, "sites": [["Fr", "2i", 0.291, 0.2971, 0.1372], ["V", "2i", 0.2236, 0.9368, 0.5042], ["S", "2i", 0.1614, 0.6482, 0.5794], ["S", "2i", 0.1614, 0.2589, 0.6849], ["S", "2i", 0.4058, 0.9126, 0.265]], "relaxed_in": "r²SCAN+rVV10", "starting_structure": "a guess, made by putting other elements into another crystal's structure, with its cell estimated from like compounds, by learned potentials and a fit to DFT's volumes"}, "values": {"mean_charges_e": {"Fr": 0.84, "V": 1.57, "S": -0.8}, "charges_of_unlike_sites_e": {"S1": -0.56, "S2": -0.91, "S3": -0.94}, "mean_basin_volumes_Å3": {"Fr": 41.3, "V": 9.6, "S": 29.4}}, "ground_state": {"method": "r²SCAN+rVV10", "program": "our DFT code", "energy_above_hull_meV_per_atom": 13, "magnetic_order": "antiferromagnetic"}, "notes_on_the_results": {"notes": ["The remaining notes are on the crystal's structure and ground state.", "The crystal's relaxation moved far from the starting structure."]}, "run_times": {"this_property": ["Our DFT code, r²SCAN+rVV10 single point with Bader charges (20 atoms, 90 k-points, spin-polarised): 94 s on 16 vCPUs (Intel Xeon)."]}}